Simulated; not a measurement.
{"film": "amorphous In–Ga–Zn oxide (In:Ga:Zn = 2:1:1)", "defect": "two H in an oxygen vacancy", "series": "Pairs of H in oxygen vacancies in amorphous In–Ga–Zn oxide (In:Ga:Zn = 2:1:1), from site to site", "method": "Plane-wave PAW DFT in our DFT code, at the one k-point (¼, ¼, ¼) and at the film's own fixed lattice. r²SCAN found the structures, with the middle of a smooth cutoff at 330 eV in the searches and then at 540 eV. HSE06, DD-PBE0 and HISS are single points at those structures, at 510 eV. DD-PBE0 has 1/ε∞ = 0.267 of exact exchange, by the film's calculated ε∞, and HISS is a double range-separated hybrid. An even number of electrons was relaxed without spin, and then tested for a lower magnetic state in r²SCAN, but in the hybrids only at saddles with a narrow gap. \"HSE06, relaxed\" is no single point, but has each structure converged again in HSE06. At each charge DFT relaxed starting structures about the site, and for a full shell that stayed there a learned potential proposed more. The lowest form at the site was taken, which needn't be the lowest in the cell. Where hops were searched, it then settled, step by step, into any lower minimum that it reaches with its electrons kept, either over less than 0.2 eV or, if that minimum is no hop away, by a way no higher than its lowest hop. Values are for the settled form unless they say otherwise. At charge 0 only forms with both H on metals were searched, and others may lie lower. At +2, which was searched less widely, the pair is H₂, or one H on metal with a hydroxyl near it. A hop moves an O or H by over 1.5 Å to another site, or changes what an H is bonded to. It keeps any trapped electrons at every minimum and saddle on its way, and in r²SCAN has a barrier back of at least 0.15 eV. Its barrier is r²SCAN's highest saddle over the start, with no zero-point energy or correction for images. Where it has several, those within 0.1 eV of that one were tested too, and some lower ones, as where its prefactor is large. Its rate adds the waiting time over any of them that lengthens the wait by a quarter or more in some method. An untested one may still be the slowest. A rate is along that one way, and counts no time in any minimum but the start. A hop's end may fall further. A single hop may be undone, so these aren't the activation energies of diffusion. Climbing-image nudged elastic bands (NEBs) ran towards the likeliest neighbouring minima. A saddle was sought at each hump, and any that converged was relaxed down both sides, until saddles, or NEBs with no hump, joined the two ends, or a few rounds had run. The lowest hops found are given, with each sort of end in turn. Rates are from harmonic transition-state theory with quantum modes and no thermal expansion, times Skodje and Truhlar's tunnelling factor for a parabolic barrier. A prefactor is one saddle's rate divided by exp(−barrier/kT), so it includes the zero-point energy, which the barrier leaves out. Every method's rate has r²SCAN's prefactor, in which any other mode within 15 cm⁻¹ of zero counts as 15. The modes are the whole cell's, at the lower cutoff. Structures and charges are r²SCAN's. In, Ga and Zn count as bonded to O within 2.65, 2.35 and 2.5 Å, and to H within 2.45, 2.2 and 2.25. A bond to O is broken or made if it passes that by 0.15 Å on both sides. Coordinates are in Å from the O, the vacant site, the H or the middle of two H.", "film's_making": "The film is modelled by 8 cubic, periodic and stoichiometric cells of 171 atoms, with no surface and no hydrogen of their own. A learned potential cooled each from a melt, at 10 K/ps from 1,900 to 700 K, at no pressure. r²SCAN relaxed the cells to zero pressure, though a cube keeps a shear stress of about 1 GPa, and aged them: it put a vacancy (neutral, and +2) or a proton at each O, or a hydride beside each metal atom, relaxed, undid that and relaxed again, and kept any form that was over 0.04 eV lower with no O–O or metal–metal bond. A wider search can still find lower ones. A sputtered or ALD film isn't made so, and its structure may differ.", "known_errors": "At 34 sites r²SCAN's search was repeated with twice the effort and another seed. Of their 50 lowest barriers, 37 stayed within 0.05 eV. The rest moved by a median of 24%, and three several-fold, mostly as the defect began in another form. At the full cutoff and with opposite finite differences, 12 hops' r²SCAN prefactors moved by 0.08 of a decade (root mean square; 20%), but the harmonic approximation itself wasn't tested. Converged again in cells eight times as large, in r²SCAN at the lower cutoff, 61 barriers moved by 0.10 eV (root mean square; 12% of their mean), and most where the defect rearranges the film widely. Nine more had saddles whose filled level lay over r²SCAN's conduction edge or within 0.3 eV of it, and at least four of those ionised. Even with their electrons kept at the defect, the nine fell by 25% on average (17% in HSE06 at those structures), and two by over 75%. At the same structures, 31 r²SCAN barriers differed in VASP by 0.05 eV (root mean square; 6%). Against the RPA at the same structures, 36 barriers of defects with H were on average 12% lower in r²SCAN, and 7 to 8% in HSE06 and DD-PBE0, while HISS's scattered by 12%. For 24 of bare vacancies, the root mean square difference was 5% in HSE06 and DD-PBE0, 10% in r²SCAN and 14% in HISS.", "lab_check": "We found no measured barrier or rate that is known to be this defect's, so these values are unchecked. Models of films' anneals and transistors' drift that were built on like calculations have missed their tests against measurements.", "cell": {"atoms": "In36 Ga18 Zn18 O99", "side_Å": 12.94, "film's_density_g/cm³": 6.1}, "site": "cell 8, site 147 (InGa2Zn), an O that was chosen at random, apart from its cell's others", "charges": [{"charge": "0", "start": {"vacant_O_site_in_the_perfect_film": {"its_metals_(and_how_many_O_each_has)": "Ga at 1.86 Å (5 O), Ga at 1.88 Å (5 O), Zn at 2.10 Å (4 O), In at 2.14 Å (6 O)", "Bader_charge_e": -1.32, "electron's_potential_energy_over_the_mean_at_O_eV": -0.79}, "hydrogen_is": "two H on metals", "hydrogen": [{"nearest_O_Å": 2.462, "its_metals": "Zn at 1.85 Å (4 O), Ga at 1.87 Å (4 O), In at 1.97 Å (4 O)", "other_H_Å": 2.699, "Bader_charge_e": -0.49}, {"nearest_O_Å": 2.424, "its_metals": "In at 1.79 Å (5 O), In at 1.86 Å (4 O)", "other_H_Å": 2.699, "Bader_charge_e": -0.41}]}, "search": "121 relaxations at neighbouring places, 20 NEBs and 26 saddles", "ionising": "It can give electrons to the conduction band, as it becomes one H on metal and a hydroxyl. In r²SCAN the lowest such way found has its top 0.81 eV over the start. That is only an upper bound, and has no rate, since the band lies well over its true edge at this k-point.", "hops": [{"hop": "from two H on metals to one H on metal and a hydroxyl", "saddles_on_the_way": 1, "H_moves_Å": [0.11, 1.62], "film's_change": {"furthest_move": "In by 0.30 Å"}, "saddle": {"its_unstable_mode_moves_most": "H", "hydrogen": [{"nearest_O_Å": 2.457, "its_metals": "Zn at 1.84 Å (4 O), Ga at 1.89 Å (4 O), In at 1.97 Å (4 O)", "other_H_Å": 2.749, "Bader_charge_e": -0.49}, {"nearest_O_Å": 1.425, "next_O_Å": 2.7, "between_those_O_Å": 2.95, "nearest_O's_metals": "In at 2.11 Å (4 O), In at 2.12 Å (6 O), In at 2.17 Å (6 O)", "its_metals": "In at 2.00 Å (5 O), In at 2.06 Å (4 O)", "other_H_Å": 2.749, "Bader_charge_e": -0.06}], "atoms_within_3.5_Å_of_the_moving_H_xyz": "H 0.00 0.00 0.00; O -0.77 1.19 0.16; In 1.85 -0.34 -0.68; In -0.63 -1.96 0.13; In 0.64 1.96 1.52; O -1.79 -1.13 1.68; O -2.23 -1.11 -1.06; H 0.12 0.47 2.71; O 0.78 -1.08 -2.42; In -2.72 0.40 0.42; O 2.46 1.39 0.56; In -0.35 2.54 -1.48; O 1.54 1.60 -1.99; O 0.78 -2.58 1.60; In -1.43 -0.71 -3.06; O -1.58 1.38 -2.74", "imaginary_wavenumber_cm⁻¹": 1174}, "end": {"hydrogen_is": "one H on metal and a hydroxyl", "hydrogen": [{"nearest_O_Å": 2.471, "its_metals": "Zn at 1.84 Å (4 O), In at 1.90 Å (4 O), Ga at 2.00 Å (4 O)", "other_H_Å": 2.91, "Bader_charge_e": -0.48}, {"nearest_O_Å": 0.983, "next_O_Å": 2.35, "between_those_O_Å": 2.87, "nearest_O's_metals": "In at 2.18 Å (4 O), In at 2.19 Å (6 O), In at 2.22 Å (6 O)", "other_H_Å": 2.91, "Bader_charge_e": 0.52}], "trapped_electrons": {"of_the_highest_filled_level": "In with 5 O has 16% (and gains 0.58 e), In with 4 O has 12% (and gains 0.40 e)", "closest_of_those_metals": "In–In at 2.90 Å, against 3.22 in the perfect film"}}, "end_over_the_start_eV": {"r²SCAN": 0.0, "HSE06": -0.06, "DD-PBE0": -0.03, "HISS": 0.14, "HSE06, relaxed": -0.06}, "barrier_eV": {"r²SCAN": 0.62, "HSE06": 0.69, "DD-PBE0": 0.73, "HISS": 0.95, "HSE06, relaxed": 0.7}, "barrier's_range_across_methods": {"eV": 0.34, "percent_of_their_mean": 46}, "repeats": [{"method": "Exact exchange with RPA correlation in our DFT code, on r²SCAN's orbitals, with a screening cutoff of 200 eV and at the same k-point and structures. The program warns of so coarse a mesh, but in one InGaZnO₄ cell a 2×2×2 one moved a level and two barriers by under 0.01 eV (about 1% of a barrier).", "barrier_eV": 0.79}], "zero-point_change_eV": -0.1, "rates": {"100 °C": {"prefactor_THz": 340.0, "log10_of_the_rate_per_second": {"r²SCAN": 6.2, "HSE06": 5.2, "DD-PBE0": 4.7, "HISS": 1.7, "HSE06, relaxed": 5.1}, "range_in_decades": 4.5, "H's_rate_over_D's": 3.6}, "250 °C": {"prefactor_THz": 110.0, "log10_of_the_rate_per_second": {"r²SCAN": 8.1, "HSE06": 7.4, "DD-PBE0": 7.0, "HISS": 4.9, "HSE06, relaxed": 7.3}, "range_in_decades": 3.2, "H's_rate_over_D's": 2.2}, "400 °C": {"prefactor_THz": 71.0, "log10_of_the_rate_per_second": {"r²SCAN": 9.2, "HSE06": 8.7, "DD-PBE0": 8.4, "HISS": 6.7, "HSE06, relaxed": 8.6}, "range_in_decades": 2.5, "H's_rate_over_D's": 1.8}}, "notes": ["At the end, in r²SCAN, the highest filled level lies over the conduction edge or within 0.3 eV of it, so in a larger cell the band may take its electrons."]}, {"hop": "H moves among the metals", "saddles_on_the_way": 2, "H_moves_Å": [0.07, 3.41], "film's_change": {"furthest_move": "O by 1.12 Å", "move_over_0.5_Å": "1 O and 1 Zn", "bonds_broken": "1 Zn–O", "bonds_made": "2 In–O and 2 Zn–O"}, "saddle": {"its_unstable_mode_moves_most": "H", "hydrogen": [{"nearest_O_Å": 2.454, "its_metals": "Zn at 1.85 Å (4 O), Ga at 1.87 Å (4 O), In at 1.96 Å (4 O)", "other_H_Å": 3.896, "Bader_charge_e": -0.48}, {"nearest_O_Å": 2.181, "its_metals": "In at 1.71 Å (4 O), In at 2.39 Å (5 O)", "other_H_Å": 3.896, "Bader_charge_e": -0.34}], "atoms_within_3.5_Å_of_the_moving_H_xyz": "H 0.00 0.00 0.00; In -0.04 1.47 -0.89; O -1.13 -0.89 1.64; In 0.99 -1.55 1.52; O 2.19 0.18 1.00; O -1.65 0.28 -1.82; In -2.58 -0.39 0.14; O -0.40 -2.43 -1.35; O 1.99 1.49 -1.69; O 0.64 2.95 0.60; Ga -0.99 -1.30 -2.62; O 2.27 -2.21 -0.14; In 3.18 -0.29 -0.75", "imaginary_wavenumber_cm⁻¹": 121}, "end": {"hydrogen_is": "two H on metals", "hydrogen": [{"nearest_O_Å": 2.457, "its_metals": "Ga at 1.85 Å (4 O), Zn at 1.86 Å (4 O), In at 1.96 Å (4 O)", "other_H_Å": 6.051, "Bader_charge_e": -0.48}, {"nearest_O_Å": 2.388, "its_metals": "Ga at 1.64 Å (4 O), In at 2.02 Å (5 O)", "other_H_Å": 6.051, "Bader_charge_e": -0.46}]}, "end_over_the_start_eV": {"r²SCAN": -0.08, "HSE06": -0.01, "DD-PBE0": 0.0, "HISS": 0.11, "HSE06, relaxed": -0.01}, "barrier_eV": {"r²SCAN": 0.63, "HSE06": 0.65, "DD-PBE0": 0.67, "HISS": 0.78, "HSE06, relaxed": 0.64}, "barrier's_range_across_methods": {"eV": 0.15, "percent_of_their_mean": 22}, "zero-point_change_eV": -0.05, "rates": {"100 °C": {"prefactor_THz": 45.0, "log10_of_the_rate_per_second": {"r²SCAN": 5.1, "HSE06": 4.9, "DD-PBE0": 4.7, "HISS": 3.1, "HSE06, relaxed": 4.9}, "range_in_decades": 2.0, "H's_rate_over_D's": 1.3}, "250 °C": {"prefactor_THz": 37.0, "log10_of_the_rate_per_second": {"r²SCAN": 7.5, "HSE06": 7.3, "DD-PBE0": 7.2, "HISS": 6.1, "HSE06, relaxed": 7.4}, "range_in_decades": 1.4, "H's_rate_over_D's": 1.2}, "400 °C": {"prefactor_THz": 34.0, "log10_of_the_rate_per_second": {"r²SCAN": 8.8, "HSE06": 8.7, "DD-PBE0": 8.6, "HISS": 7.7, "HSE06, relaxed": 8.7}, "range_in_decades": 1.1, "H's_rate_over_D's": 1.2}}}, {"hop": "from two H on metals to H₂", "saddles_on_the_way": 2, "H_moves_Å": [2.03, 1.04], "film's_change": {"furthest_move": "O by 0.88 Å", "move_over_0.5_Å": "1 O and 1 Zn", "bonds_broken": "1 Zn–O", "bonds_made": "1 In–O and 1 Zn–O"}, "saddle": {"its_unstable_mode_moves_most": "H", "hydrogen": [{"nearest_O_Å": 2.555, "its_metals": "In at 2.01 Å (5 O)", "other_H_Å": 1.096, "Bader_charge_e": -0.22}, {"nearest_O_Å": 2.353, "its_metals": "In at 2.03 Å (5 O), In at 2.35 Å (5 O), In at 2.43 Å (5 O)", "other_H_Å": 1.096, "Bader_charge_e": -0.3}], "atoms_within_3.5_Å_of_the_moving_H_xyz": "H 0.00 0.00 0.00; H 0.26 -0.41 -0.98; In 0.00 1.95 -0.46; Ga 0.66 0.75 2.14; Zn -1.92 0.10 1.40; O 2.20 0.12 1.29; O -2.30 -1.11 -0.33; O -1.38 1.27 -1.87; O 0.17 -2.71 -0.48; O 1.99 1.54 -1.46; In 1.34 -0.15 -2.68; In -1.23 -1.97 -1.92; Ga -0.44 -2.74 1.22; O 0.90 2.61 1.43; O -1.06 1.05 2.99; O -1.84 -1.85 2.14; O 2.86 -1.29 -1.46", "imaginary_wavenumber_cm⁻¹": 1263}, "end": {"hydrogen_is": "H₂", "hydrogen": [{"nearest_O_Å": 2.155, "its_metals": "In at 2.20 Å (5 O), In at 2.29 Å (5 O)", "other_H_Å": 0.756, "Bader_charge_e": -0.15}, {"nearest_O_Å": 1.872, "its_metals": "In at 2.39 Å (5 O)", "other_H_Å": 0.756, "Bader_charge_e": 0.12}], "trapped_electrons": {"of_the_highest_filled_level": "In with 5 O has 14% (and gains 0.49 e), Zn with 4 O has 13% (and gains 0.24 e), Ga with 4 O has 10% (and gains 0.35 e)", "closest_of_those_metals": "Zn–Ga at 2.65 Å, against 3.05 in the perfect film"}}, "end_over_the_start_eV": {"r²SCAN": 0.54, "HSE06": 0.63, "DD-PBE0": 0.68, "HISS": 0.97, "HSE06, relaxed": 0.58}, "barrier_eV": {"r²SCAN": 1.29, "HSE06": 1.43, "DD-PBE0": 1.49, "HISS": 1.8, "HSE06, relaxed": 1.43}, "barrier's_range_across_methods": {"eV": 0.51, "percent_of_their_mean": 35}, "zero-point_change_eV": -0.16, "rates": {"100 °C": {"prefactor_THz": 15000.0, "log10_of_the_rate_per_second": {"HSE06": -3.1, "DD-PBE0": -3.9, "HISS": -8.2, "HSE06, relaxed": -3.1}, "range_in_decades": 5.1, "H's_rate_over_D's": 5.3}, "250 °C": {"prefactor_THz": 3100.0, "log10_of_the_rate_per_second": {"HSE06": 1.7, "DD-PBE0": 1.1, "HISS": -1.9, "HSE06, relaxed": 1.7}, "range_in_decades": 3.6, "H's_rate_over_D's": 2.7}, "400 °C": {"prefactor_THz": 1600.0, "log10_of_the_rate_per_second": {"HSE06": 4.5, "DD-PBE0": 4.1, "HISS": 1.7, "HSE06, relaxed": 4.5}, "range_in_decades": 2.8, "H's_rate_over_D's": 2.1}}, "notes": ["At the saddle, in r²SCAN, the highest filled level lies over the conduction edge or within 0.3 eV of it, so in a larger cell the band may take its electrons.", "At the end, in r²SCAN, the highest filled level lies over the conduction edge or within 0.3 eV of it, so in a larger cell the band may take its electrons.", "Its prefactor is unusually large, as the modes are much softer at the saddle. The harmonic rate may be too high, or another of its saddles may limit it."]}]}], "note_on_the_runs": "A run of rough relaxations has up to four, with the time of all and the steps of the longest.", "run_times": ["rough r²SCAN relaxations of a search, in our DFT code, 32 runs (172 atoms): 338 to 1,026 s each on 8 vCPUs (AMD EPYC, Intel Xeon).", "rough r²SCAN bands, with their saddles and descents, in our DFT code, 20 runs (172 atoms): 188 to 3,446 s each on 8 vCPUs (AMD EPYC, Intel Xeon).", "r²SCAN saddle search and single point, in our DFT code, 4 runs (172 atoms): 256 to 328 s each on 8 vCPUs (AMD EPYC).", "single points in HSE06, DD-PBE0, HISS, with the search for lower states, in our DFT code, 5 runs (172 atoms): 41 to 104 s each on one H200.", "HSE06 saddle search and single point, in our DFT code, 3 runs (172 atoms): 33 to 35 s each on one H200.", "r²SCAN relaxation and single point, in our DFT code, 3 runs (172 atoms): 219 to 350 s each on 8 vCPUs (AMD EPYC).", "HSE06 relaxation and single point, in our DFT code, 3 runs (172 atoms): 22 to 42 s each on one H200.", "the whole cell's rough r²SCAN force constants, by finite differences, in our DFT code, 4 runs (172 atoms): 181 to 233 s each on one H200.", "single points in HSE06, DD-PBE0, HISS, with the search for lower states, in our DFT code (172 atoms): 43 s on one H100.", "single point with r²SCAN, then the RPA, in our DFT code, 2 runs (172 atoms): 92 to 101 s each on one H200."]}